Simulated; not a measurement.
{"material": "Fm-3m YN(100) on I4/mmm Ca₄Bi₂O(001)", "family": "junctions of semiconductors and insulators", "design": {"substrate": "Ca4Bi2O", "film": "YN", "fit": 1}, "method": "One abrupt interface between two stoichiometric slabs in vacuum, at 0 K, with the film strained to the substrate. Indices are on the axes of each space group's standard setting. Each crystal was relaxed beforehand in r²SCAN+rVV10 in VASP. The learned potential PET-MAD ranked its faces and endings, and with D3 chose the arrangement, and but for magnetic metals and some other magnets set the film's thinning and inner displacements and each slab's far face, which DFT holds as they are. r²SCAN+rVV10 in our DFT code (PAW, 480 eV, dipole correction) relaxed up to 6 Å on each side of the interface, and the same atoms of each slab alone, for up to three pairs of endings. The values are those of the pair with the highest work of separation less the cost of its two cuts, which is the potential's less what the bare slabs gain in DFT. Band edges are those of the unstrained bulk crystals in HSE06, plus any spin–orbit shift from r²SCAN in VASP, lined up by the atoms' potentials in each slab's middle, and followed to the interface along any field there.", "check_against_measurements": {"summary": "The valence offsets were compared with published measurements on 103 pairs, whatever face was measured, and the conduction offsets on 40, many of them derived from measured gaps. They were 0.91 and 0.93 eV off (root mean square). Half of the valence offsets were within 0.38 eV, but 19 missed by over 1 eV, and the worst by 3.9 eV. Sorted afterwards, those with a face that is said to be made neutral by a partly filled plane, or with a warning of a field, did no better than predicting no change, and those with a gap of over 6 eV were about 1.2 eV off. The work and the dipole are unchecked. About a fifth of the library was added after this comparison: most of its magnets, ordered alloys and semimetals, every crystal of over 24 atoms, and those with Pr, Nd or a noble gas.", "properties": {"valence offset": {"bar": "missed, with a mean error in a change of 0.92 eV, against a bar of 0.35 and 1.76 for predicting no change", "least_change_taken_as_resolved": "0.95 eV"}, "conduction offset": {"bar": "missed, with a mean error in a change of 0.70 eV, against a bar of 0.35 and 1.42 for predicting no change", "least_change_taken_as_resolved": "0.95 eV"}}}, "known_limit": "Our DFT code often warns that a k-mesh, which is shifted off Γ, lacks the crystal's symmetry. For 107 bulk crystals with that warning, the HSE06 gaps were within 0.1 eV of VASP's. Its effect on the slabs is untested.", "warnings": ["Nothing tests how far the two crystals would react in time, or whether this interface could be grown. Other faces, endings or oxygen contents can give very different values."], "substrate": {"formula": "Ca4Bi2O", "space_group": "I4/mmm", "lattice_lengths_A": [4.722, 4.722, 16.466], "face": "(001)", "cells_in_the_ending": 1, "outer_planes_before_relaxing": "Ca, Bi at 0.4 Å, Ca₂O at 2.7 Å", "on_the_relaxed_bare_face": "each element's outermost atom lies at a depth of 0.0 Å for Ca, 0.2 Å for Bi and 2.5 Å for O", "hse06_gap_eV": 0.92, "r2scan_rvv10_gap_without_spin_orbit_coupling_eV": 1.15, "spin_orbit_coupling_included": true, "bare_ionisation_energy_eV": 3.53, "bare_electron_affinity_eV": 2.61}, "film": {"formula": "YN", "space_group": "Fm-3m", "lattice_lengths_A": [4.887, 4.887, 4.887], "face": "(100)", "cells_in_the_ending": 1, "outer_planes_before_relaxing": "YN, YN at 2.4 Å", "on_the_relaxed_bare_face": "each element's outermost atom lies at a depth of 0.0 Å for Y and 0.1 Å for N", "note": "The lattice lengths are the unstrained crystal's, and the bare levels the strained film's.", "hse06_gap_eV": 1.06, "r2scan_rvv10_gap_without_spin_orbit_coupling_eV": 0.55, "spin_orbit_coupling_included": true, "bare_ionisation_energy_eV": 3.42, "bare_electron_affinity_eV": 2.35}, "fit": "2 cells of YN(100) on 1 of Ca₄Bi₂O(001), with [010] along [010], in 22.3 Å² and 61 atoms; the film is strained by −3.4% and −3.4% in the plane and +1.6% along its normal", "values": {"valence_offset_eV": -0.93, "conduction_offset_eV": -0.79, "work_of_separation_J_per_m2": 0.89, "shortest_distance_across_A": 2.49, "interface_dipole_eV": -1.04, "alignment": "staggered (type II), with the lower conduction edge in YN and the higher valence edge in Ca₄Bi₂O"}, "standard_errors": {}, "definitions": {"valence_offset_eV": "The film's valence edge less the substrate's.", "conduction_offset_eV": "The film's conduction edge less the substrate's.", "work_of_separation_J_per_m2": "The energy to part the interface into two relaxed slabs, with the film still strained.", "shortest_distance_across_A": "The shortest distance between an atom of the substrate and one of the film.", "interface_dipole_eV": "How far joining raises the film's levels against the substrate's, from where a common vacuum level puts them."}, "search": ["the learned potential PET-MAD, with D3's dispersion, relaxed 32 placings, and has a work of separation of 1.07 J/m² for this one", "Ca₄Bi₂O ends, before relaxing and in one cell of its face, in Ca, Bi at 0.4 Å, Ca₂O at 2.7 Å", "YN ends, before relaxing and in one cell of its face, in YN, YN at 2.4 Å"], "other_endings": [], "bonding": "shortest distance across 2.49 Å (N–Ca, the film's atom first); contacts within 1.17 times their covalent radii and 0.7 Å of both atoms' shortest: N–Ca 4.5 per nm² at 2.49 Å, Y–Bi 17.9 per nm² at 3.86–3.87 Å", "structure": {"cell_A": [[4.722, 0.0, 0.0], [0.0, 4.722, 0.0], [0.0, 0.0, 60.48]], "symbols": "Ca Bi Ca Ca O Bi Ca Ca Bi Ca Ca O Bi Ca Ca Bi Ca Ca O Bi Ca Y N Y N Y N Y N Y N Y N Y N Y N Y N Y N Y N Y N Y N Y N Y N Y N Y N Y N Y N Y N", "substrate_atoms": 21, "positions_from_the_learned_potential_A": [[4.72, 0.0, 6.88], [2.36, 2.36, 7.02], [2.36, 4.72, 9.4], [4.72, 2.36, 9.4], [4.72, 4.72, 9.34], [2.36, 2.36, 11.72], [0.0, 0.0, 12.09], [2.36, 2.36, 14.95], [0.0, 0.0, 15.32], [0.0, 2.36, 17.64], [2.36, 0.0, 17.64], [2.36, 2.36, 17.64], [0.0, 0.0, 19.95], [2.36, 2.36, 20.33], [0.0, 0.0, 23.18], [2.36, 2.36, 23.56], [2.36, 4.72, 25.86], [0.0, 2.36, 25.86], [0.0, 4.72, 25.87], [2.37, 2.36, 28.24], [0.01, 4.71, 28.54], [0.02, 4.71, 53.6], [0.01, 2.35, 53.54], [0.02, 2.35, 51.17], [0.01, 4.71, 51.18], [0.02, 4.71, 48.68], [2.38, 4.71, 48.68], [0.02, 2.35, 46.2], [0.02, 4.71, 46.2], [0.02, 4.71, 43.71], [2.38, 4.71, 43.71], [0.02, 2.35, 41.23], [0.02, 4.71, 41.23], [0.02, 4.71, 38.75], [2.38, 4.71, 38.75], [0.02, 2.35, 36.27], [0.02, 4.71, 36.27], [0.01, 4.71, 33.81], [2.38, 4.71, 33.74], [0.01, 2.35, 31.28], [0.01, 4.71, 30.99], [2.38, 2.35, 53.6], [2.38, 4.71, 53.54], [2.38, 4.71, 51.17], [2.38, 2.35, 51.18], [2.38, 2.35, 48.68], [0.02, 2.35, 48.68], [2.38, 4.71, 46.2], [2.38, 2.35, 46.2], [2.38, 2.35, 43.71], [0.02, 2.35, 43.71], [2.38, 4.71, 41.23], [2.38, 2.35, 41.23], [2.38, 2.35, 38.75], [0.02, 2.35, 38.75], [2.38, 4.71, 36.27], [2.38, 2.35, 36.27], [2.38, 2.35, 33.78], [0.01, 2.35, 33.74], [2.37, 4.71, 31.28], [2.38, 2.35, 31.55]], "relaxed_positions_A": [[4.72, 0.0, 6.88], [2.36, 2.36, 7.02], [2.36, 4.72, 9.4], [4.72, 2.36, 9.4], [4.72, 4.72, 9.34], [2.36, 2.36, 11.72], [0.0, 0.0, 12.09], [2.36, 2.36, 14.95], [0.0, 0.0, 15.32], [0.0, 2.36, 17.64], [2.36, 0.0, 17.64], [2.36, 2.36, 17.64], [0.0, 0.0, 19.95], [2.36, 2.36, 20.33], [0.0, 0.0, 23.18], [2.36, 2.36, 23.56], [2.36, 4.72, 25.87], [0.0, 2.36, 25.87], [0.0, 4.72, 25.89], [2.36, 2.36, 28.24], [0.01, 4.72, 28.53], [0.01, 4.71, 53.64], [0.01, 2.35, 53.58], [0.01, 2.35, 51.2], [0.01, 4.71, 51.22], [0.01, 4.71, 48.72], [2.37, 4.71, 48.72], [0.01, 2.35, 46.23], [0.01, 4.71, 46.23], [0.01, 4.71, 43.75], [2.37, 4.71, 43.75], [0.01, 2.35, 41.27], [0.01, 4.71, 41.27], [0.01, 4.71, 38.79], [2.37, 4.71, 38.79], [0.01, 2.35, 36.31], [0.01, 4.71, 36.31], [0.01, 4.71, 33.84], [2.37, 4.71, 33.8], [0.01, 2.35, 31.3], [0.01, 4.71, 31.02], [2.37, 2.35, 53.64], [2.37, 4.71, 53.58], [2.37, 4.71, 51.2], [2.37, 2.35, 51.22], [2.37, 2.35, 48.72], [0.01, 2.35, 48.72], [2.37, 4.71, 46.23], [2.37, 2.35, 46.23], [2.37, 2.35, 43.75], [0.01, 2.35, 43.75], [2.37, 4.71, 41.27], [2.37, 2.35, 41.27], [2.37, 2.35, 38.79], [0.01, 2.35, 38.79], [2.37, 4.71, 36.31], [2.37, 2.35, 36.31], [2.37, 2.35, 33.81], [0.01, 2.35, 33.8], [2.37, 4.71, 31.3], [2.37, 2.35, 31.58]], "largest_force_eV_per_A": 0.075}, "notes_on_the_results": {"warnings": ["In the slab of YN, the elements' potentials have shifted from the bulk's by amounts that differ by 0.29 eV, and their mean places its edges."]}, "run_times": ["structure search with the learned potential PET-MAD and D3 (61 atoms): 101 s on 16 vCPUs (AMD EPYC).", "r²SCAN+rVV10 potentials and edges of a bulk crystal in our DFT code, 2 runs (2 to 7 atoms): 4 to 9 s each on 16 vCPUs (AMD EPYC, Intel Xeon).", "HSE06 band edges of a bulk crystal in our DFT code, 2 runs (2 to 7 atoms): 5 to 7 s each on 16 vCPUs (AMD EPYC).", "r²SCAN+rVV10 relaxation of a slab in our DFT code, 3 runs (21 to 61 atoms): 45 to 227 s each on 16 vCPUs (Intel Xeon).", "r²SCAN+rVV10 single point of a slab in our DFT code, 3 runs (21 to 61 atoms): 25 to 122 s each on 16 vCPUs (Intel Xeon)."]}